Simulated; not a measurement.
{"material": "amorphous Si₅₈Al₄₂ oxynitride with 33% N", "family": "silicate, aluminate and oxynitride glasses", "design": {"Al": 42, "Mg": 0, "Sr": 0, "La": 0, "Y": 0, "Sc": 0, "Ta": 0, "Ti": 0, "nitrogen": 33}, "nominal_atomic_percent": {"Si": 22.87, "Al": 16.56, "O": 40.59, "N": 19.99}, "method": "One small cell of this glass, which a learned potential quenched from the melt. r²SCAN in the DFT code relaxed the atoms without spin, in a cell whose volume the potential had set, and HSE06 was run on the result. A gap lies between a cell's highest filled and lowest empty levels at Γ, so tail and defect states count. The formation energy is from the elements' crystals and O₂ and N₂ molecules, with no correction. The quench is many orders of magnitude faster than any real melt's, and the glass has no hydrogen or pores, so a deposited film may be denser or lighter. This composition may crystallise, unmix or lose nitrogen when it is really melted.", "check_against_measurements": "None of these values has been checked against measurements.", "atoms_in_the_cell": {"Al": 14, "N": 16, "O": 33, "Si": 18}, "shows_crystalline_order": false, "formation_energy_ev_per_atom": -2.336, "r2scan_gap_ev": 3.745, "hse06_gap_ev": 4.697, "relaxation": {"converged": true, "steps": 5, "energy_change_ev": -0.092, "largest_force_left_ev_per_angstrom": 0.04}, "structure_from_the_learned_potential": {"cubic_cell_side_angstrom": 9.951, "positions_angstrom": {"Al": [[6.065, 6.838, 8.474], [3.198, 2.856, 0.664], [7.888, 5.043, 6.544], [3.661, 6.273, 0.686], [8.619, 7.71, 2.34], [9.438, 4.836, 1.583], [9.8, 0.662, 8.284], [5.293, 8.543, 2.839], [6.248, 1.746, 1.867], [1.676, 5.29, 9.219], [9.615, 7.649, 7.214], [3.178, 1.481, 3.106], [2.602, 8.559, 2.335], [0.361, 6.726, 4.062]], "N": [[2.314, 6.994, 9.601], [6.591, 8.489, 9.121], [1.475, 9.208, 1.084], [8.004, 8.282, 6.673], [7.646, 4.894, 0.931], [2.126, 2.341, 4.426], [0.005, 4.878, 9.787], [5.974, 8.277, 4.567], [7.412, 2.418, 3.211], [8.002, 0.747, 8.04], [6.725, 7.416, 1.848], [8.899, 7.937, 4.092], [4.499, 2.532, 2.147], [1.115, 7.336, 6.127], [0.892, 5.057, 4.82], [1.084, 1.389, 7.144]], "O": [[5.329, 3.943, 4.334], [9.693, 1.005, 2.436], [1.997, 4.95, 7.505], [9.489, 5.738, 7.074], [0.259, 8.736, 8.521], [0.233, 1.361, 9.803], [5.815, 2.215, 7.778], [2.943, 4.592, 0.4], [5.194, 7.08, 7.024], [1.328, 9.836, 4.972], [7.375, 6.085, 5.292], [3.709, 9.754, 3.107], [3.101, 2.166, 9.069], [2.087, 1.809, 1.665], [5.091, 5.241, 2.125], [3.524, 8.601, 5.682], [9.543, 1.897, 4.884], [9.807, 6.337, 2.365], [3.989, 7.574, 1.904], [5.31, 6.108, 9.879], [2.881, 4.461, 3.12], [5.682, 9.636, 6.899], [8.589, 8.926, 1.059], [5.779, 1.597, 5.161], [6.099, 9.854, 1.737], [8.141, 3.363, 8.449], [6.752, 2.003, 0.256], [1.885, 7.7, 3.719], [7.5, 3.536, 5.81], [3.64, 1.244, 6.684], [2.661, 9.586, 8.573], [0.085, 3.578, 2.829], [7.364, 5.637, 8.233]], "Si": [[7.007, 8.789, 0.77], [1.069, 1.422, 5.444], [2.014, 8.424, 5.225], [6.597, 2.936, 4.644], [1.724, 8.546, 9.454], [5.047, 8.264, 5.973], [1.083, 5.611, 6.392], [7.185, 9.282, 7.74], [2.588, 1.163, 7.94], [8.353, 4.726, 9.313], [7.177, 2.077, 8.68], [0.802, 0.809, 1.222], [9.086, 2.183, 3.349], [4.467, 4.038, 2.993], [6.329, 5.863, 1.268], [1.558, 3.843, 3.883], [7.561, 7.679, 5.064], [5.222, 1.293, 6.623]]}}, "structure_relaxed_by_dft": {"cubic_cell_side_angstrom": 9.951, "positions_angstrom": {"Al": [[6.073, 6.833, 8.464], [3.204, 2.844, 0.661], [7.893, 5.068, 6.52], [3.658, 6.276, 0.653], [8.63, 7.745, 2.321], [9.446, 4.86, 1.573], [9.789, 0.655, 8.282], [5.297, 8.515, 2.84], [6.248, 1.73, 1.88], [1.679, 5.274, 9.187], [9.607, 7.649, 7.206], [3.17, 1.486, 3.11], [2.595, 8.559, 2.334], [0.337, 6.747, 4.047]], "N": [[2.306, 6.982, 9.58], [6.592, 8.474, 9.125], [1.475, 9.207, 1.08], [7.977, 8.247, 6.679], [7.651, 4.883, 0.943], [2.123, 2.346, 4.433], [0.012, 4.87, 9.778], [5.978, 8.268, 4.569], [7.405, 2.417, 3.232], [7.997, 0.733, 8.044], [6.739, 7.409, 1.86], [8.893, 7.971, 4.07], [4.5, 2.534, 2.146], [1.118, 7.361, 6.139], [0.901, 5.088, 4.811], [1.08, 1.388, 7.142]], "O": [[5.328, 3.949, 4.348], [9.683, 1.028, 2.418], [2.0, 4.937, 7.48], [9.501, 5.76, 7.055], [0.248, 8.72, 8.531], [0.252, 1.36, 9.791], [5.807, 2.197, 7.833], [2.951, 4.586, 0.393], [5.188, 7.066, 7.018], [1.335, 9.844, 4.946], [7.406, 6.078, 5.241], [3.688, 9.757, 3.1], [3.096, 2.173, 9.06], [2.083, 1.813, 1.664], [5.101, 5.244, 2.147], [3.528, 8.601, 5.688], [9.535, 1.896, 4.886], [9.822, 6.37, 2.331], [3.975, 7.569, 1.893], [5.324, 6.093, 9.878], [2.877, 4.461, 3.117], [5.681, 9.634, 6.906], [8.563, 8.966, 1.056], [5.778, 1.616, 5.198], [6.078, 9.84, 1.757], [8.152, 3.339, 8.477], [6.788, 1.972, 0.283], [1.893, 7.696, 3.727], [7.506, 3.534, 5.832], [3.638, 1.25, 6.694], [2.643, 9.594, 8.577], [0.093, 3.589, 2.836], [7.373, 5.624, 8.228]], "Si": [[6.991, 8.781, 0.774], [1.062, 1.421, 5.445], [2.018, 8.429, 5.221], [6.597, 2.946, 4.67], [1.718, 8.538, 9.449], [5.052, 8.257, 5.967], [1.095, 5.633, 6.384], [7.184, 9.269, 7.743], [2.581, 1.159, 7.941], [8.351, 4.714, 9.323], [7.191, 2.061, 8.701], [0.801, 0.809, 1.213], [9.085, 2.186, 3.354], [4.463, 4.038, 3.003], [6.337, 5.857, 1.272], [1.553, 3.854, 3.898], [7.573, 7.68, 5.047], [5.217, 1.295, 6.657]]}}, "run_times": ["a learned potential's quench at 7 K/ps in LAMMPS, 4 melts to a run, 4 runs (398 to 401 atoms): 4,357 to 4,474 s each on 4 vCPUs (AMD EPYC).", "a learned potential's quench of 6 small cells in LAMMPS (81 atoms): 248 s on 4 vCPUs (AMD EPYC).", "r²SCAN relaxation, 6 runs (79 to 81 atoms): 17 to 50 s each on 16 vCPUs (AMD EPYC).", "r²SCAN single point, 6 runs (79 to 81 atoms): 8 to 12 s each on 16 vCPUs (AMD EPYC, Intel Xeon).", "HSE06 single point, 6 runs (79 to 81 atoms): 17 to 25 s each on 16 vCPUs (AMD EPYC)."]}